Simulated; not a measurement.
{"material": "A monolayer of NbOBr₂, of NbOI₂'s type, at +2% strain along x (with y held), with 180° walls", "series": ["180° walls in a monolayer of NbOBr₂: the strain along x (with y held) changes"], "method": "Plane-wave PAW DFT in VASP, with static nuclei and no spin or spin–orbit coupling, for a free-standing layer. The layer's type of structure is assumed, and it may never have been made in that form. Stripes of the two polarities, with two uncharged walls along the first lattice vector, are relaxed in r²SCAN+rVV10, PBEsol and LDA, each on its own uniform layer's lattice, at 500 eV and 7×2 k-points in the wider cell. The starts aren't shaken, so a wall may be at a minimum or at the top of its barrier to motion, and no reconstruction was searched for. The FFT grids are set by hand, so that compared runs share them, and VASP warns wherever one is under its accurate size.", "definitions": "The layer has metal–oxygen chains along x, which halogens bridge along y, in a rectangular cell of 8 atoms. Its polar shift is the metals' along x, from midway between their oxygens. The pairing is the difference between the long and short metal–metal distances along y. A wall's energy is half the stripes' over the uniform layer's in the same cell, per length, and is negative if stripes are preferred. It's a lone wall's only where the stripes reach nearly the whole uniform shift. Its width is twice the uniform shift over the steepest gradient between rows, and so can't be much under their spacing.", "known_errors": ["These walls weren't checked against measurements. Their energy follows the depth of the polar well, which differs widely between the methods."], "walls that start within a pair of chains, in a period of 2 cells": {"energy_of_a_wall_meV_per_A": {"r²SCAN+rVV10": 1.82, "PBEsol": 1.58, "LDA": 0.88}, "share_of_the_uniform_shift_that_the_stripes_reach": {"r²SCAN+rVV10": 0.98, "PBEsol": 0.98, "LDA": 0.97}, "r²SCAN+rVV10": {"distance_between_walls_A": 7.0, "polar_shift_of_each_row_A": [-0.175, 0.175, 0.175, -0.175], "polar_shift_with_no_walls_A": 0.178}}, "walls that start within a pair of chains, in a period of 4 cells": {"energy_of_a_wall_meV_per_A": {"r²SCAN+rVV10": 1.82, "PBEsol": 1.59, "LDA": 0.88}, "width_A": {"r²SCAN+rVV10": 3.0, "PBEsol": 3.0, "LDA": 3.1}, "share_of_the_uniform_shift_that_the_stripes_reach": {"r²SCAN+rVV10": 1.0, "PBEsol": 1.0, "LDA": 1.0}, "r²SCAN+rVV10": {"distance_between_walls_A": 14.0, "polar_shift_of_each_row_A": [-0.175, 0.175, 0.178, 0.178, 0.175, -0.175, -0.178, -0.178], "polar_shift_with_no_walls_A": 0.178}}, "walls that start between two pairs of chains, in a period of 2 cells": {"energy_of_a_wall_meV_per_A": {"r²SCAN+rVV10": 0.44, "PBEsol": 0.63, "LDA": 0.33}, "share_of_the_uniform_shift_that_the_stripes_reach": {"r²SCAN+rVV10": 0.99, "PBEsol": 0.99, "LDA": 0.99}, "r²SCAN+rVV10": {"distance_between_walls_A": 7.0, "polar_shift_of_each_row_A": [-0.177, -0.177, 0.177, 0.177], "polar_shift_with_no_walls_A": 0.178}}, "walls that start between two pairs of chains, in a period of 4 cells": {"energy_of_a_wall_meV_per_A": {"r²SCAN+rVV10": 0.43, "PBEsol": 0.63, "LDA": 0.33}, "width_A": {"r²SCAN+rVV10": 4.0, "PBEsol": 4.0, "LDA": 4.0}, "share_of_the_uniform_shift_that_the_stripes_reach": {"r²SCAN+rVV10": 1.0, "PBEsol": 1.0, "LDA": 1.0}, "r²SCAN+rVV10": {"distance_between_walls_A": 14.0, "polar_shift_of_each_row_A": [-0.178, -0.177, 0.177, 0.178, 0.178, 0.177, -0.177, -0.178], "polar_shift_with_no_walls_A": 0.178}}, "lower_wall_in_the_wider_stripes": {"r²SCAN+rVV10": "between two pairs of chains", "PBEsol": "between two pairs of chains", "LDA": "between two pairs of chains"}, "methods_agree_on_its_energy's_sign": "yes", "r²SCAN+rVV10_structure_of_the_wider_stripes_with_walls_between_two_pairs_of_chains": {"cell_A": [[3.9465, 0.0, 0.0], [0.0, 27.9952, 0.0], [0.0, 0.0, 19.0]], "fractional_positions": {"Nb": "0.9551 0.9464 0.5000; 0.9561 0.0536 0.5000; 0.0694 0.1964 0.5000; 0.0704 0.3036 0.5000; 0.0704 0.4464 0.5000; 0.0694 0.5536 0.5000; 0.9561 0.6964 0.5000; 0.9551 0.8036 0.5000", "O": "0.5001 0.9451 0.5000; 0.5009 0.0549 0.5000; 0.5246 0.1951 0.5000; 0.5254 0.3049 0.5000; 0.5254 0.4451 0.5000; 0.5246 0.5549 0.5000; 0.5009 0.6951 0.5000; 0.5001 0.8049 0.5000", "Br": "0.0040 0.0000 0.6104; 0.0040 0.0000 0.3896; 0.0127 0.1250 0.5931; 0.0127 0.1250 0.4069; 0.0214 0.2500 0.6104; 0.0214 0.2500 0.3896; 0.0121 0.3750 0.5931; 0.0121 0.3750 0.4069; 0.0214 0.5000 0.6104; 0.0214 0.5000 0.3896; 0.0127 0.6250 0.5931; 0.0127 0.6250 0.4069; 0.0040 0.7500 0.6104; 0.0040 0.7500 0.3896; 0.0133 0.8750 0.5931; 0.0133 0.8750 0.4069"}}, "run_times": ["r²SCAN+rVV10 relaxation in VASP, 6 runs (8 atoms): 693 to 2,229 s each on 16 vCPUs (AMD EPYC).", "r²SCAN+rVV10 relaxation in VASP, 7 runs (8 to 32 atoms): 613 to 4,292 s each on 32 vCPUs (AMD EPYC, Intel Xeon).", "PBEsol relaxation in VASP, 7 runs (8 to 16 atoms): 291 to 1,347 s each on 16 vCPUs (AMD EPYC).", "PBEsol relaxation in VASP, 3 runs (32 atoms): 594 to 1,821 s each on 32 vCPUs (AMD EPYC, Intel Xeon).", "LDA relaxation in VASP, 7 runs (8 to 16 atoms): 202 to 3,584 s each on 16 vCPUs (AMD EPYC).", "LDA relaxation in VASP, 3 runs (32 atoms): 713 to 1,913 s each on 32 vCPUs (AMD EPYC)."]}